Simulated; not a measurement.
{"formula": "Cd2(SeO4)(OH)2", "space_group": "C2/c", "property": "Bader charges", "method": {"name": "r²SCAN, with Bader's analysis of the density", "program": "our DFT code", "known_error": "In our tests on over 100 crystals, our DFT code's and VASP's mean charges of an element differed by 0.01 e in the median, and by about 0.3 e at most, in perchlorates, where our DFT code's match a calculation with all the electrons."}, "notes": ["Sites are numbered by element in the order of the structure's list, and are given only where an element's atoms differ by 0.05 e or more.", "A Bader charge is not an oxidation state: in a salt it's usually smaller, and in an alloy it also counts how the atoms share the space.", "Our own script averages the atoms' charges, and gives any maximum of the density on a bond between two like atoms of a non-metal or metalloid to those atoms.", "The remaining notes are on the crystal's structure and ground state.", "The gap in r²SCAN is typically 20 to 30% too narrow, by our tests."], "values": {"mean_charges_e": {"Cd": 1.4, "H": 0.61, "Se": 2.97, "O": -1.16}, "charges_of_unlike_sites_e": {"O1": -1.12, "O2": -1.14, "O3": -1.23}, "mean_basin_volumes_Å3": {"Cd": 15.4, "H": 2.2, "Se": 8.3, "O": 15.6}}, "structure": {"cell": {"a": 12.019, "b": 7.857, "c": 6.476, "beta": 115.96}, "sites": [["Cd", "8f", 0.2465, 0.097, 0.1796], ["H", "8f", 0.0964, 0.1405, 0.6985], ["Se", "4e", 0, 0.3123, 0.25], ["O", "8f", 0.0448, 0.1942, 0.0909], ["O", "8f", 0.1165, 0.4342, 0.4206], ["O", "8f", 0.185, 0.1353, 0.7951]], "relaxed_in": "r²SCAN", "starting_structure": "a guess, made by putting other elements into another crystal's structure, and relaxing or resizing it with learned potentials"}, "ground_state": {"method": "r²SCAN", "program": "our DFT code", "energy_above_hull_meV_per_atom": 0, "magnetic_order": "none"}, "run_times": {"this_property": ["Our DFT code, r²SCAN single point with Bader charges (22 atoms, 144 k-points): 6 s on 16 vCPUs (AMD EPYC)."]}}